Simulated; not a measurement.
{"material": "amorphous Al₄₆Si₄₀Ta₁₄ oxynitride with 13% N", "family": "silicate, aluminate and oxynitride glasses", "design": {"Al": 46, "Mg": 0, "Sr": 0, "La": 0, "Y": 0, "Sc": 0, "Ta": 14, "Ti": 0, "nitrogen": 13}, "nominal_atomic_percent": {"Al": 16.86, "Si": 14.66, "Ta": 5.13, "O": 55.1, "N": 8.23}, "method": "One small cell of this glass, which a learned potential quenched from the melt. r²SCAN in the DFT code relaxed the atoms without spin, in a cell whose volume the potential had set, and HSE06 was run on the result. A gap lies between a cell's highest filled and lowest empty levels at Γ, so tail and defect states count. The formation energy is from the elements' crystals and O₂ and N₂ molecules, with no correction. The quench is many orders of magnitude faster than any real melt's, and the glass has no hydrogen or pores, so a deposited film may be denser or lighter. This composition may crystallise, unmix or lose nitrogen when it is really melted.", "check_against_measurements": "None of these values has been checked against measurements.", "atoms_in_the_cell": {"Al": 14, "N": 6, "O": 46, "Si": 12, "Ta": 4}, "shows_crystalline_order": false, "formation_energy_ev_per_atom": -2.762, "r2scan_gap_ev": 3.755, "hse06_gap_ev": 4.786, "relaxation": {"converged": true, "steps": 6, "energy_change_ev": -0.141, "largest_force_left_ev_per_angstrom": 0.038}, "structure_from_the_learned_potential": {"cubic_cell_side_angstrom": 10.284, "positions_angstrom": {"Al": [[2.61, 5.027, 5.5], [6.954, 4.313, 5.664], [1.694, 6.403, 8.328], [1.762, 4.884, 1.243], [3.529, 10.001, 2.548], [2.03, 1.635, 5.244], [4.815, 6.14, 7.524], [2.194, 0.325, 0.455], [1.383, 7.692, 0.933], [10.265, 2.609, 1.72], [3.023, 2.572, 7.491], [5.409, 9.081, 4.291], [7.641, 3.44, 2.813], [0.443, 6.371, 3.79]], "N": [[4.919, 6.721, 1.577], [0.201, 0.162, 8.351], [2.365, 6.526, 10.123], [1.173, 9.981, 5.135], [0.876, 8.012, 7.908], [3.477, 1.148, 1.36]], "O": [[7.425, 7.753, 2.007], [0.35, 4.113, 0.496], [5.883, 5.196, 6.607], [10.085, 1.19, 2.827], [3.596, 9.001, 4.078], [2.856, 9.925, 9.253], [3.763, 5.472, 4.209], [6.525, 4.147, 1.457], [6.607, 2.502, 6.418], [5.53, 7.836, 7.539], [0.868, 4.897, 4.789], [6.027, 8.721, 10.276], [4.852, 5.827, 9.233], [7.206, 2.096, 3.852], [3.074, 8.587, 6.468], [9.572, 2.788, 8.794], [2.203, 9.14, 1.591], [10.282, 8.409, 0.125], [0.672, 1.359, 0.394], [5.79, 0.239, 5.151], [1.751, 3.261, 2.272], [2.767, 0.987, 6.735], [8.895, 9.119, 3.696], [5.297, 9.312, 2.459], [8.691, 4.125, 5.701], [8.38, 0.687, 5.685], [0.391, 5.244, 8.364], [8.387, 8.666, 8.52], [6.225, 0.527, 8.097], [1.801, 2.472, 8.678], [8.334, 4.807, 9.774], [4.395, 3.211, 2.955], [3.564, 4.732, 1.173], [0.34, 2.291, 5.152], [6.636, 7.867, 4.456], [9.02, 6.582, 3.863], [2.691, 3.299, 5.908], [1.075, 6.327, 2.132], [2.991, 5.86, 7.088], [9.427, 3.73, 3.213], [1.592, 7.307, 4.658], [4.584, 2.72, 8.079], [6.822, 2.756, 9.284], [2.884, 1.29, 3.763], [6.586, 4.623, 3.899], [8.438, 2.728, 1.199]], "Si": [[7.45, 3.621, 0.199], [9.838, 4.323, 9.341], [3.982, 6.073, 0.249], [3.128, 2.323, 2.474], [10.008, 8.837, 8.861], [6.954, 1.324, 5.221], [9.94, 3.747, 4.787], [7.99, 7.763, 3.553], [2.292, 8.678, 5.035], [5.918, 8.093, 1.51], [0.444, 1.681, 9.051], [6.053, 2.177, 8.011]], "Ta": [[2.001, 9.661, 7.64], [4.938, 5.007, 2.839], [9.785, 0.327, 4.406], [6.532, 9.002, 8.51]]}}, "structure_relaxed_by_dft": {"cubic_cell_side_angstrom": 10.284, "positions_angstrom": {"Al": [[2.61, 5.046, 5.498], [6.948, 4.308, 5.668], [1.665, 6.411, 8.32], [1.768, 4.889, 1.224], [3.526, 10.007, 2.535], [2.033, 1.641, 5.238], [4.823, 6.147, 7.533], [2.188, 0.312, 0.45], [1.376, 7.683, 0.937], [10.276, 2.599, 1.71], [3.014, 2.581, 7.484], [5.425, 9.096, 4.284], [7.643, 3.42, 2.809], [0.44, 6.374, 3.791]], "N": [[4.894, 6.726, 1.585], [0.22, 0.17, 8.349], [2.327, 6.482, 10.124], [1.177, 9.978, 5.13], [0.866, 8.022, 7.913], [3.481, 1.147, 1.339]], "O": [[7.416, 7.743, 2.002], [0.351, 4.116, 0.481], [5.858, 5.181, 6.6], [10.148, 1.176, 2.812], [3.612, 9.011, 4.076], [2.858, 9.866, 9.261], [3.783, 5.493, 4.207], [6.535, 4.127, 1.455], [6.612, 2.494, 6.437], [5.591, 7.83, 7.542], [0.86, 4.908, 4.798], [5.995, 8.7, 10.281], [4.842, 5.845, 9.239], [7.243, 2.088, 3.877], [3.071, 8.576, 6.465], [9.545, 2.791, 8.811], [2.225, 9.124, 1.587], [0.003, 8.438, 0.136], [0.685, 1.369, 0.371], [5.805, 0.242, 5.156], [1.755, 3.265, 2.26], [2.721, 1.006, 6.742], [8.893, 9.136, 3.693], [5.314, 9.331, 2.451], [8.685, 4.131, 5.697], [8.402, 0.661, 5.705], [0.362, 5.244, 8.347], [8.378, 8.673, 8.538], [6.192, 0.514, 8.1], [1.779, 2.517, 8.66], [8.322, 4.8, 9.784], [4.369, 3.219, 2.966], [3.582, 4.735, 1.175], [0.334, 2.296, 5.148], [6.638, 7.87, 4.446], [9.018, 6.601, 3.847], [2.709, 3.323, 5.895], [1.085, 6.317, 2.143], [2.993, 5.863, 7.096], [9.426, 3.728, 3.211], [1.606, 7.312, 4.646], [4.576, 2.721, 8.1], [6.815, 2.742, 9.294], [2.899, 1.302, 3.757], [6.582, 4.615, 3.896], [8.441, 2.699, 1.207]], "Si": [[7.466, 3.599, 0.206], [9.824, 4.326, 9.333], [3.962, 6.084, 0.254], [3.116, 2.309, 2.456], [10.011, 8.85, 8.872], [6.988, 1.311, 5.25], [9.935, 3.746, 4.783], [7.989, 7.784, 3.54], [2.301, 8.686, 5.032], [5.908, 8.084, 1.522], [0.439, 1.703, 9.038], [6.034, 2.156, 8.02]], "Ta": [[1.992, 9.655, 7.65], [4.938, 4.995, 2.839], [9.8, 0.337, 4.396], [6.545, 9.004, 8.544]]}}, "run_times": ["a learned potential's quench at 7 K/ps in LAMMPS, 4 melts to a run, 4 runs (398 to 401 atoms): 3,099 to 4,263 s each on 4 vCPUs (AMD EPYC).", "a learned potential's quench of 6 small cells in LAMMPS (79 atoms): 215 s on 4 vCPUs (AMD EPYC).", "r²SCAN relaxation, 6 runs (79 to 82 atoms): 49 to 113 s each on 16 vCPUs (Intel Xeon).", "r²SCAN single point, 6 runs (79 to 82 atoms): 7 to 15 s each on 16 vCPUs (AMD EPYC, Intel Xeon).", "HSE06 single point, 6 runs (79 to 82 atoms): 20 to 31 s each on 16 vCPUs (Intel Xeon)."]}